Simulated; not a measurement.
{"series": "Pairs of Al on a site of Sc with a defect on a site of O in bixbyite Sc2O3, at the charge +2", "what_changes": "the partner", "about": "These values are gathered from the members' own records, and the series may have further members that aren't given here. A pair of members is compared in the methods that have both. The methods disagree on it if two put it in opposite orders, each by more than any stated margin, and it's otherwise too close to tell if one is within that margin. Signs are counted likewise. A percentage is null where the mean size is within the margin. Agreement between methods doesn't show that they're right.", "quantities": [{"quantity": "the relaxation volume with the Fermi level tied to the conduction band's edge, in Å³", "methods_and_checks": ["Plane-wave PAW DFT, from supercells' stresses, with each method on its own lattice. Against measurements, and as a share of their mean size, HSE06 missed the volumes of 12 dopants in Si, Ge, GaAs and diamond by 20% on average, the pressure shifts of 16 levels in Si, Ge, GaAs and InP by 19%, and the traceless dipoles of 6 defects in Si and diamond by 26%, with every clear sign right. Most of those levels' shifts are largely the band's own. No other host was checked, and so no oxide or nitride."], "members": [{"member": "N on a site of O", "HSE06": 2.3, "DD-r²SCAN": 1.8, "r²SCAN": 2.1}, {"member": "a vacancy of O", "HSE06": -2.4, "DD-r²SCAN": -2.7, "r²SCAN": -2.3}], "agreement": {"margin": 0.7, "all methods": {"on_each_member's_sign": {"agree": 2, "disagree": 0}, "on_each_pair's_order": {"agree": 1, "disagree": 0}}, "DD-r²SCAN against HSE06": {"on_each_member's_sign": {"agree": 2, "disagree": 0}, "on_each_pair's_order": {"agree": 1, "disagree": 0}, "mean_difference": -0.4, "mean_absolute_difference_as_percent_of_the_mean_size": 17.0, "mean_absolute_difference_in_changes_between_members_as_percent_of_their_mean_size": 4.3}, "r²SCAN against HSE06": {"on_each_member's_sign": {"agree": 2, "disagree": 0}, "on_each_pair's_order": {"agree": 1, "disagree": 0}, "mean_difference": -0.05, "mean_absolute_difference_as_percent_of_the_mean_size": 6.4, "mean_absolute_difference_in_changes_between_members_as_percent_of_their_mean_size": 6.4}}}]}